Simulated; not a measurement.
{"step": "MoO2(NH2)Cl2* → MoO2(NH2)Cl* + Cl*", "face": "β-Mo₂N(001)", "method": "r²SCAN+rVV10 single points in two plane-wave PAW programs, our DFT code and VASP 6.6.1 (at 600 eV, mostly on its GW or hard potentials, with real-space projectors and from a rough start in RPBE), on a saddle and the minima on its two sides, as rev-vdW-DF2 made them from a learned potential's path. They share the slab of 108 atoms, the k-mesh and the smearing. Both values are without spin, so that they can be compared. rev-vdW-DF2 found no moment at the saddle, though r²SCAN may have a lower, magnetic state. The minima needn't be the lowest states of the reactants and products, and a star marks what is adsorbed. This tests the programs, and says nothing of the functional's own error.", "bonded": {"before": "Mo to 4 Mo; Cl to 1 Mo; N to 1 Mo; O to 1 Mo (×2)", "top": "Mo to 4 Mo; Cl to 1 Mo; N to 1 Mo; O to 1 Mo (×2)", "after": "Mo to 4 Mo; Cl to 2 Mo; N to 1 Mo; O to 1 Mo (×2)"}, "top_above_the_minimum_before_it_eV": {"our DFT code": 0.079, "VASP": 0.079, "difference": "0.000 eV, of values near zero"}, "top_above_the_minimum_after_it_eV": {"our DFT code": 0.226, "VASP": 0.226, "difference": "0.000 eV, 0.0% of their mean size"}, "run_times": ["r²SCAN+rVV10 single point on a slab in our DFT code, with a search for lower electronic states, 3 runs (116 atoms): 222 to 872 s each on 16 vCPUs (AMD EPYC, Intel Xeon)."]}